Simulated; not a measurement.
{"material": "P4/mbm RbAlF₄(001) on P6₃/mmc LiNbO₂(0001)", "family": "junctions of semiconductors and insulators", "design": {"substrate": "LiNbO2", "film": "RbAlF4", "fit": 1}, "method": "One abrupt interface between two stoichiometric slabs in vacuum, at 0 K, with the film strained to the substrate. Indices are on the axes of each space group's standard setting. Each crystal was relaxed beforehand in r²SCAN+rVV10 in VASP. The learned potential PET-MAD ranked its faces and endings, and with D3 chose the arrangement, and but for magnetic metals and some other magnets set the film's thinning and inner displacements and each slab's far face, which DFT holds as they are. r²SCAN+rVV10 in our DFT code (PAW, 480 eV, dipole correction) relaxed up to 6 Å on each side of the interface, and the same atoms of each slab alone, for up to three pairs of endings. The values are those of the pair with the highest work of separation less the cost of its two cuts, which is the potential's less what the bare slabs gain in DFT. Band edges are those of the unstrained bulk crystals in HSE06, plus any spin–orbit shift from r²SCAN in VASP, lined up by the atoms' potentials in each slab's middle, and followed to the interface along any field there.", "check_against_measurements": {"summary": "The valence offsets were compared with published measurements on 103 pairs, whatever face was measured, and the conduction offsets on 40, many of them derived from measured gaps. They were 0.91 and 0.93 eV off (root mean square). Half of the valence offsets were within 0.38 eV, but 19 missed by over 1 eV, and the worst by 3.9 eV. Sorted afterwards, those with a face that is said to be made neutral by a partly filled plane, or with a warning of a field, did no better than predicting no change, and those with a gap of over 6 eV were about 1.2 eV off. The work and the dipole are unchecked. About a fifth of the library was added after this comparison: most of its magnets, ordered alloys and semimetals, every crystal of over 24 atoms, and those with Pr, Nd or a noble gas.", "properties": {"valence offset": {"bar": "missed, with a mean error in a change of 0.92 eV, against a bar of 0.35 and 1.76 for predicting no change", "least_change_taken_as_resolved": "0.95 eV"}, "conduction offset": {"bar": "missed, with a mean error in a change of 0.70 eV, against a bar of 0.35 and 1.42 for predicting no change", "least_change_taken_as_resolved": "0.95 eV"}}}, "warnings": ["Nothing tests how far the two crystals would react in time, or whether this interface could be grown. Other faces, endings or oxygen contents can give very different values."], "caution": "Some of these results are doubtful; see the notes after them.", "substrate": {"formula": "LiNbO2", "space_group": "P6_3/mmc", "lattice_lengths_A": [2.896, 2.896, 10.366], "face": "(0001)", "cells_in_the_ending": 2, "outer_planes_before_relaxing": "Li, O₂ at 1.3 Å, Nb₂ at 2.6 Å", "on_the_relaxed_bare_face": "each element's outermost atom lies at a depth of 0.0 Å for Li, 0.9 Å for O and 2.2 Å for Nb", "hse06_gap_eV": 2.36, "r2scan_rvv10_gap_without_spin_orbit_coupling_eV": 1.85, "spin_orbit_coupling_included": true, "bare_ionisation_energy_eV": 1.79, "bare_electron_affinity_eV": -0.57}, "film": {"formula": "RbAlF4", "space_group": "P4/mbm", "lattice_lengths_A": [5.074, 5.074, 6.233], "face": "(001)", "cells_in_the_ending": 1, "outer_planes_before_relaxing": "Rb, F₂ at 1.4 Å (the cut goes through a plane of Rb₂, and leaves it partly filled, with Rb)", "on_the_relaxed_bare_face": "each element's outermost atom lies at a depth of 0.0 Å for Rb, 0.9 Å for F and 2.7 Å for Al", "note": "The lattice lengths are the unstrained crystal's, and the bare levels the strained film's.", "hse06_gap_eV": 9.66, "r2scan_rvv10_gap_without_spin_orbit_coupling_eV": 8.23, "spin_orbit_coupling_included": true, "bare_ionisation_energy_eV": 7.03, "bare_electron_affinity_eV": -2.63}, "fit": "3 cells of RbAlF₄(001) on 10 of LiNbO₂(0001), with [100] along [01-10], in 72.6 Å² and 268 atoms; the film is strained by −1.1% and −4.9% in the plane and +2.1% along its normal", "values": {"valence_offset_eV": -7.02, "conduction_offset_eV": 0.28, "work_of_separation_J_per_m2": 0.82, "shortest_distance_across_A": 1.98, "interface_dipole_eV": -1.78, "alignment": "straddling (type I), with the lower conduction edge in LiNbO₂ and the higher valence edge in LiNbO₂"}, "standard_errors": {}, "definitions": {"valence_offset_eV": "The film's valence edge less the substrate's.", "conduction_offset_eV": "The film's conduction edge less the substrate's.", "work_of_separation_J_per_m2": "The energy to part the interface into two relaxed slabs, with the film still strained.", "shortest_distance_across_A": "The shortest distance between an atom of the substrate and one of the film.", "interface_dipole_eV": "How far joining raises the film's levels against the substrate's, from where a common vacuum level puts them."}, "search": ["the learned potential PET-MAD, with D3's dispersion, relaxed 32 placings, and has a work of separation of 1.04 J/m² for this one", "LiNbO₂(0001) is made neutral by a partly filled outer plane, and ends, before relaxing and in 2 cells of its face, in Li, O₂ at 1.3 Å, Nb₂ at 2.6 Å", "RbAlF₄ ends, before relaxing and in one cell of its face, in Rb, F₂ at 1.4 Å (the cut goes through a plane of Rb₂, and leaves it partly filled, with Rb)"], "other_endings": [], "bonding": "shortest distance across 1.98 Å (F–Li, the film's atom first); contacts within 1.17 times their covalent radii and 0.7 Å of both atoms' shortest: F–Li 2.8 per nm² at 1.98–2.00 Å, Rb–O 12.4 per nm² at 2.57–3.26 Å, Rb–Li 5.5 per nm² at 2.62–3.12 Å", "structure": {"cell_A": [[-4.344, -2.508, 0.0], [7.24, -12.541, 0.0], [0.0, 0.0, 53.76]], "symbols": "Li O O Nb Nb O O Li Li O O Nb Nb O O Li Li O O Nb Nb O O Li Li O O Nb Nb O O Li Li O O Nb Nb O O Li Li O O Nb Nb O O Li Li O O Nb Nb O O Li Li O O Nb Nb O O Li Li O O Nb Nb O O Li Li O O Nb Nb O O Li Li O O Nb Nb O O Li Li O O Nb Nb O O Li Li O O Nb Nb O O Li Li O O Nb Nb O O Li Li O O Nb Nb O O Li Li O O Nb Nb O O Li Li O O Nb Nb O O Li Li O O Nb Nb O O Li Li O O Nb Nb O O Li Li O O Nb Nb O O Li Rb F F Al Al F F F F F F Rb Rb F F Al Al F F F F F F Rb Rb F F Al Al F F F F F F Rb Rb F F Al Al F F F F F F Rb Rb F F Al Al F F F F F F Rb Rb F F Al Al F F F F F F Rb Rb F F Al Al F F F F F F Rb Rb F F Al Al F F F F F F Rb Rb F F Al Al F F F F F F Rb", "substrate_atoms": 160, "positions_from_the_learned_potential_A": [[1.49, -12.52, 7.25], [4.37, -9.18, 8.08], [2.88, -11.72, 8.16], [2.89, -8.37, 9.41], [1.46, -10.86, 9.47], [4.33, -9.2, 10.75], [2.91, -11.7, 10.78], [5.79, -10.04, 12.02], [2.91, -10.03, 12.01], [2.9, -8.36, 13.28], [1.45, -10.87, 13.28], [4.34, -9.2, 14.61], [2.9, -11.7, 14.61], [2.9, -8.36, 15.93], [1.45, -10.87, 15.93], [5.79, -10.03, 17.2], [2.9, -10.03, 17.2], [4.34, -9.2, 18.47], [2.9, -11.7, 18.47], [2.9, -8.36, 19.79], [1.45, -10.87, 19.79], [4.34, -9.2, 21.11], [2.9, -11.7, 21.11], [5.79, -10.04, 22.39], [2.89, -10.03, 22.38], [2.9, -8.35, 23.63], [1.44, -10.88, 23.61], [4.34, -9.2, 24.95], [2.89, -11.72, 24.94], [2.86, -8.39, 26.29], [1.47, -10.85, 26.19], [2.74, -10.08, 27.28], [0.04, -10.01, 7.25], [2.93, -6.67, 8.08], [1.43, -9.21, 8.16], [1.44, -5.86, 9.41], [0.01, -8.36, 9.47], [2.88, -6.7, 10.75], [1.46, -9.19, 10.78], [4.34, -7.53, 12.02], [1.46, -7.52, 12.01], [1.45, -5.85, 13.28], [0.0, -8.36, 13.28], [2.9, -6.69, 14.61], [1.45, -9.2, 14.61], [1.45, -5.85, 15.93], [0.0, -8.36, 15.93], [4.34, -7.52, 17.2], [1.45, -7.52, 17.2], [2.9, -6.69, 18.47], [1.45, -9.2, 18.47], [1.45, -5.85, 19.79], [0.0, -8.36, 19.79], [2.9, -6.69, 21.11], [1.45, -9.2, 21.11], [4.33, -7.53, 22.38], [1.45, -7.52, 22.38], [1.45, -5.85, 23.64], [-0.02, -8.37, 23.62], [2.9, -6.68, 24.98], [1.43, -9.19, 24.92], [1.4, -5.87, 26.29], [0.03, -8.34, 26.25], [1.66, -7.47, 27.53], [-1.4, -7.5, 7.25], [1.48, -4.16, 8.08], [-0.02, -6.7, 8.16], [-0.01, -3.35, 9.41], [-1.44, -5.85, 9.47], [1.44, -4.19, 10.75], [0.02, -6.68, 10.78], [2.9, -5.02, 12.02], [0.01, -5.01, 12.01], [0.0, -3.34, 13.28], [-1.45, -5.85, 13.28], [1.45, -4.18, 14.61], [0.0, -6.69, 14.61], [0.0, -3.34, 15.93], [-1.45, -5.85, 15.93], [2.9, -5.02, 17.2], [0.0, -5.02, 17.2], [1.45, -4.18, 18.47], [0.0, -6.69, 18.47], [0.0, -3.34, 19.79], [-1.45, -5.85, 19.79], [1.45, -4.18, 21.11], [0.0, -6.69, 21.11], [2.89, -5.02, 22.39], [0.0, -5.02, 22.38], [0.01, -3.33, 23.63], [-1.46, -5.86, 23.61], [1.44, -4.18, 24.96], [-0.01, -6.7, 24.93], [-0.03, -3.37, 26.29], [-1.43, -5.82, 26.2], [-0.13, -5.02, 27.32], [-2.85, -4.99, 7.25], [0.03, -1.66, 8.08], [-1.47, -4.19, 8.16], [-1.46, -0.84, 9.41], [-2.88, -3.34, 9.47], [-0.01, -1.68, 10.75], [-1.43, -4.17, 10.78], [1.45, -2.51, 12.02], [-1.44, -2.5, 12.01], [-1.45, -0.84, 13.28], [-2.9, -3.34, 13.28], [0.0, -1.67, 14.61], [-1.45, -4.18, 14.61], [-1.45, -0.84, 15.93], [-2.9, -3.34, 15.93], [1.45, -2.51, 17.2], [-1.45, -2.51, 17.2], [0.0, -1.67, 18.47], [-1.45, -4.18, 18.47], [-1.45, -0.84, 19.79], [-2.9, -3.34, 19.79], [0.0, -1.67, 21.11], [-1.45, -4.18, 21.11], [1.44, -2.51, 22.38], [-1.45, -2.49, 22.38], [5.8, -13.37, 23.66], [-2.92, -3.34, 23.62], [0.0, -1.67, 24.98], [-1.45, -4.18, 24.92], [5.74, -13.4, 26.29], [-2.85, -3.34, 26.24], [-1.43, -2.54, 27.41], [-4.3, -2.49, 7.25], [5.82, -11.69, 8.08], [-2.92, -1.68, 8.16], [4.33, -10.88, 9.41], [2.91, -13.37, 9.47], [5.78, -11.71, 10.75], [-2.88, -1.66, 10.78], [0.0, -0.01, 12.02], [4.36, -12.54, 12.01], [4.34, -10.87, 13.28], [2.9, -13.38, 13.28], [5.79, -11.7, 14.61], [4.34, -14.21, 14.61], [4.34, -10.87, 15.93], [2.9, -13.38, 15.93], [0.0, 0.0, 17.2], [4.34, -12.54, 17.2], [5.79, -11.7, 18.47], [4.34, -14.21, 18.47], [4.34, -10.87, 19.79], [2.9, -13.38, 19.79], [5.79, -11.7, 21.11], [4.34, -14.21, 21.11], [7.23, -12.54, 22.4], [4.35, -12.54, 22.39], [4.36, -10.87, 23.64], [2.88, -13.39, 23.64], [5.79, -11.7, 25.0], [4.33, -14.21, 24.95], [4.29, -10.87, 26.31], [2.92, -13.35, 26.26], [4.43, -12.44, 27.59], [3.48, -12.17, 46.51], [-2.57, -1.73, 45.57], [5.65, -10.92, 45.59], [-2.56, -1.72, 43.79], [5.65, -10.92, 43.81], [4.73, -12.47, 43.81], [2.22, -11.87, 43.8], [4.06, -10.08, 43.8], [2.88, -14.27, 43.79], [-2.56, -1.72, 42.02], [5.64, -10.92, 42.03], [3.48, -12.17, 40.59], [-0.39, -0.46, 40.59], [-2.56, -1.72, 39.18], [5.65, -10.91, 39.18], [-2.56, -1.72, 37.4], [5.65, -10.91, 37.4], [4.74, -12.47, 37.4], [2.21, -11.87, 37.41], [4.07, -10.07, 37.41], [2.88, -14.26, 37.4], [-2.56, -1.72, 35.63], [5.65, -10.91, 35.63], [3.48, -12.17, 34.22], [-0.39, -0.46, 34.22], [-2.72, -1.9, 32.71], [5.79, -10.7, 32.67], [-2.58, -1.63, 30.98], [5.56, -10.88, 30.95], [4.66, -12.41, 31.28], [2.07, -11.79, 30.56], [4.0, -9.99, 31.01], [2.85, -14.13, 30.79], [4.88, -13.9, 29.17], [5.26, -11.19, 29.2], [-0.01, -0.25, 28.38], [1.07, -7.99, 46.51], [2.26, -10.09, 45.57], [3.24, -6.74, 45.59], [2.27, -10.08, 43.79], [3.23, -6.74, 43.81], [2.32, -8.29, 43.81], [-0.19, -7.69, 43.8], [1.65, -5.9, 43.8], [0.47, -10.09, 43.79], [2.27, -10.08, 42.02], [3.23, -6.74, 42.03], [1.06, -7.99, 40.59], [4.44, -8.82, 40.59], [2.27, -10.08, 39.18], [3.23, -6.73, 39.18], [2.27, -10.08, 37.4], [3.24, -6.73, 37.4], [2.33, -8.29, 37.4], [-0.2, -7.69, 37.41], [1.66, -5.89, 37.41], [0.47, -10.08, 37.4], [2.27, -10.08, 35.63], [3.24, -6.73, 35.63], [1.06, -7.99, 34.22], [4.44, -8.82, 34.22], [2.13, -10.28, 32.67], [3.36, -6.54, 32.68], [2.2, -10.01, 30.95], [3.13, -6.68, 30.95], [2.25, -8.24, 31.25], [-0.34, -7.6, 30.57], [1.58, -5.8, 31.04], [0.4, -9.96, 30.8], [2.32, -9.75, 29.13], [2.79, -6.96, 29.19], [4.66, -8.73, 28.45], [-1.35, -3.81, 46.51], [-0.16, -5.91, 45.57], [0.83, -2.56, 45.59], [-0.15, -5.9, 43.79], [0.82, -2.56, 43.81], [-0.1, -4.11, 43.81], [-2.61, -3.51, 43.8], [-0.76, -1.72, 43.8], [-1.94, -5.91, 43.79], [-0.14, -5.9, 42.02], [0.81, -2.55, 42.03], [-1.35, -3.81, 40.59], [2.03, -4.64, 40.59], [-0.14, -5.9, 39.18], [0.82, -2.55, 39.18], [-0.14, -5.9, 37.4], [0.82, -2.55, 37.4], [-0.08, -4.11, 37.4], [-2.62, -3.51, 37.41], [-0.76, -1.71, 37.41], [-1.94, -5.9, 37.4], [-0.14, -5.9, 35.63], [0.82, -2.55, 35.63], [-1.35, -3.81, 34.22], [2.03, -4.64, 34.22], [-0.27, -6.11, 32.69], [0.98, -2.35, 32.72], [-0.21, -5.81, 30.97], [0.74, -2.48, 30.99], [-0.15, -4.04, 31.31], [-2.71, -3.41, 30.62], [-0.8, -1.58, 31.13], [-2.0, -5.78, 30.84], [-0.08, -5.5, 29.17], [0.42, -2.71, 29.26], [2.29, -4.5, 28.44]], "relaxed_positions_A": [[1.49, -12.52, 7.25], [4.37, -9.18, 8.08], [2.88, -11.72, 8.16], [2.89, -8.37, 9.41], [1.46, -10.86, 9.47], [4.33, -9.2, 10.75], [2.91, -11.7, 10.78], [5.79, -10.04, 12.02], [2.91, -10.03, 12.01], [2.9, -8.36, 13.28], [1.45, -10.87, 13.28], [4.34, -9.2, 14.61], [2.9, -11.7, 14.61], [2.9, -8.36, 15.93], [1.45, -10.87, 15.93], [5.79, -10.03, 17.2], [2.9, -10.03, 17.2], [4.34, -9.2, 18.47], [2.9, -11.7, 18.47], [2.9, -8.36, 19.79], [1.45, -10.87, 19.79], [4.34, -9.2, 21.11], [2.9, -11.7, 21.11], [5.78, -10.04, 22.38], [2.89, -10.03, 22.38], [2.9, -8.35, 23.65], [1.44, -10.88, 23.63], [4.34, -9.2, 24.98], [2.89, -11.71, 24.95], [2.86, -8.4, 26.32], [1.47, -10.86, 26.22], [2.76, -10.09, 27.29], [0.04, -10.01, 7.25], [2.93, -6.67, 8.08], [1.43, -9.21, 8.16], [1.44, -5.86, 9.41], [0.01, -8.36, 9.47], [2.88, -6.7, 10.75], [1.46, -9.19, 10.78], [4.34, -7.53, 12.02], [1.46, -7.52, 12.01], [1.45, -5.85, 13.28], [0.0, -8.36, 13.28], [2.9, -6.69, 14.61], [1.45, -9.2, 14.61], [1.45, -5.85, 15.93], [0.0, -8.36, 15.93], [4.34, -7.52, 17.2], [1.45, -7.52, 17.2], [2.9, -6.69, 18.47], [1.45, -9.2, 18.47], [1.45, -5.85, 19.79], [0.0, -8.36, 19.79], [2.9, -6.69, 21.11], [1.45, -9.2, 21.11], [4.33, -7.53, 22.38], [1.46, -7.52, 22.38], [1.45, -5.86, 23.66], [-0.02, -8.37, 23.64], [2.9, -6.69, 25.01], [1.43, -9.2, 24.95], [1.39, -5.88, 26.32], [0.03, -8.34, 26.29], [1.52, -7.53, 27.4], [-1.4, -7.5, 7.25], [1.48, -4.16, 8.08], [-0.02, -6.7, 8.16], [-0.01, -3.35, 9.41], [-1.44, -5.85, 9.47], [1.44, -4.19, 10.75], [0.02, -6.68, 10.78], [2.9, -5.02, 12.02], [0.01, -5.01, 12.01], [0.0, -3.34, 13.28], [-1.45, -5.85, 13.28], [1.45, -4.18, 14.61], [0.0, -6.69, 14.61], [0.0, -3.34, 15.93], [-1.45, -5.85, 15.93], [2.9, -5.02, 17.2], [0.0, -5.02, 17.2], [1.45, -4.18, 18.47], [0.0, -6.69, 18.47], [0.0, -3.34, 19.79], [-1.45, -5.85, 19.79], [1.45, -4.18, 21.11], [0.0, -6.69, 21.11], [2.89, -5.02, 22.39], [0.0, -5.02, 22.38], [0.0, -3.34, 23.64], [-1.46, -5.86, 23.63], [1.44, -4.18, 24.98], [-0.01, -6.7, 24.95], [-0.04, -3.37, 26.31], [-1.43, -5.82, 26.23], [-0.12, -5.02, 27.33], [-2.85, -4.99, 7.25], [0.03, -1.66, 8.08], [-1.47, -4.19, 8.16], [-1.46, -0.84, 9.41], [-2.88, -3.34, 9.47], [-0.01, -1.68, 10.75], [-1.43, -4.17, 10.78], [1.45, -2.51, 12.02], [-1.44, -2.5, 12.01], [-1.45, -0.84, 13.28], [-2.9, -3.34, 13.28], [0.0, -1.67, 14.61], [-1.45, -4.18, 14.61], [-1.45, -0.84, 15.93], [-2.9, -3.34, 15.93], [1.45, -2.51, 17.2], [-1.45, -2.51, 17.2], [0.0, -1.67, 18.47], [-1.45, -4.18, 18.47], [-1.45, -0.84, 19.79], [-2.9, -3.34, 19.79], [0.0, -1.67, 21.11], [-1.45, -4.18, 21.11], [1.44, -2.51, 22.38], [-1.45, -2.5, 22.38], [5.79, -13.37, 23.67], [-2.91, -3.34, 23.64], [0.0, -1.67, 24.99], [-1.46, -4.18, 24.93], [5.74, -13.41, 26.32], [-2.85, -3.34, 26.26], [-1.44, -2.56, 27.34], [-4.3, -2.49, 7.25], [5.82, -11.69, 8.08], [-2.92, -1.68, 8.16], [4.33, -10.88, 9.41], [2.91, -13.37, 9.47], [5.78, -11.71, 10.75], [-2.88, -1.66, 10.78], [0.0, -0.01, 12.02], [4.36, -12.54, 12.01], [4.34, -10.87, 13.28], [2.9, -13.38, 13.28], [5.79, -11.7, 14.61], [4.34, -14.21, 14.61], [4.34, -10.87, 15.93], [2.9, -13.38, 15.93], [0.0, 0.0, 17.2], [4.34, -12.54, 17.2], [5.79, -11.7, 18.47], [4.34, -14.21, 18.47], [4.34, -10.87, 19.79], [2.9, -13.38, 19.79], [5.79, -11.7, 21.11], [4.34, -14.21, 21.11], [7.23, -12.54, 22.39], [4.35, -12.54, 22.38], [4.35, -10.87, 23.66], [2.88, -13.39, 23.65], [5.79, -11.7, 25.01], [4.33, -14.22, 24.96], [4.29, -10.88, 26.33], [2.93, -13.35, 26.29], [4.35, -12.5, 27.43], [3.48, -12.15, 46.51], [-2.57, -1.71, 45.57], [5.66, -10.9, 45.59], [-2.56, -1.7, 43.79], [5.65, -10.9, 43.81], [4.73, -12.45, 43.81], [2.22, -11.86, 43.8], [4.07, -10.06, 43.8], [2.88, -14.25, 43.79], [-2.55, -1.7, 42.02], [5.64, -10.9, 42.03], [3.48, -12.15, 40.59], [-0.39, -0.45, 40.59], [-2.56, -1.7, 39.18], [5.65, -10.9, 39.18], [-2.56, -1.7, 37.4], [5.65, -10.9, 37.4], [4.74, -12.45, 37.4], [2.21, -11.85, 37.4], [4.07, -10.06, 37.4], [2.88, -14.25, 37.4], [-2.56, -1.7, 35.63], [5.65, -10.9, 35.63], [3.48, -12.15, 34.22], [-0.39, -0.45, 34.22], [-2.69, -1.87, 32.79], [5.79, -10.71, 32.77], [-2.57, -1.62, 31.04], [5.58, -10.87, 31.03], [4.68, -12.4, 31.38], [2.09, -11.79, 30.7], [4.01, -9.99, 31.14], [2.86, -14.14, 30.9], [4.87, -13.89, 29.27], [5.3, -11.13, 29.31], [-0.03, -0.23, 28.41], [1.07, -7.97, 46.51], [2.26, -10.07, 45.57], [3.24, -6.72, 45.59], [2.27, -10.06, 43.79], [3.23, -6.72, 43.81], [2.32, -8.27, 43.81], [-0.19, -7.68, 43.8], [1.65, -5.88, 43.8], [0.47, -10.07, 43.79], [2.27, -10.06, 42.02], [3.23, -6.72, 42.03], [1.06, -7.97, 40.59], [4.44, -8.81, 40.59], [2.27, -10.06, 39.18], [3.24, -6.72, 39.18], [2.27, -10.06, 37.4], [3.24, -6.72, 37.4], [2.33, -8.27, 37.4], [-0.2, -7.67, 37.4], [1.66, -5.88, 37.4], [0.47, -10.06, 37.4], [2.27, -10.06, 35.63], [3.24, -6.72, 35.63], [1.06, -7.97, 34.22], [4.44, -8.81, 34.22], [2.13, -10.24, 32.76], [3.36, -6.54, 32.76], [2.22, -10.01, 31.02], [3.15, -6.68, 31.01], [2.26, -8.24, 31.33], [-0.32, -7.59, 30.68], [1.6, -5.8, 31.14], [0.42, -9.96, 30.89], [2.35, -9.77, 29.23], [2.83, -6.94, 29.29], [4.65, -8.71, 28.48], [-1.35, -3.79, 46.51], [-0.16, -5.89, 45.57], [0.83, -2.54, 45.59], [-0.15, -5.88, 43.79], [0.82, -2.54, 43.81], [-0.09, -4.09, 43.81], [-2.61, -3.5, 43.8], [-0.76, -1.7, 43.8], [-1.94, -5.89, 43.79], [-0.14, -5.88, 42.02], [0.81, -2.54, 42.03], [-1.35, -3.79, 40.59], [2.03, -4.63, 40.59], [-0.14, -5.88, 39.18], [0.82, -2.54, 39.18], [-0.14, -5.88, 37.4], [0.82, -2.54, 37.4], [-0.08, -4.09, 37.4], [-2.62, -3.49, 37.4], [-0.76, -1.7, 37.4], [-1.94, -5.88, 37.4], [-0.14, -5.88, 35.63], [0.82, -2.54, 35.63], [-1.35, -3.79, 34.22], [2.03, -4.63, 34.22], [-0.26, -6.07, 32.77], [0.98, -2.37, 32.79], [-0.19, -5.8, 31.02], [0.76, -2.48, 31.04], [-0.14, -4.04, 31.37], [-2.7, -3.4, 30.73], [-0.79, -1.59, 31.23], [-1.99, -5.79, 30.92], [-0.06, -5.5, 29.25], [0.47, -2.69, 29.33], [2.32, -4.52, 28.45]], "largest_force_eV_per_A": 0.03}, "notes_on_the_results": {"warnings": ["Alone, the slab of LiNbO₂ has states deep in its gap, as a face that isn't fully reconstructed does. Its bare levels, the dipole and the work may therefore be far from a real surface's, and so may the line-up where the crystals hardly bond.", "The slab of RbAlF₄ carries a field, by which its levels are put 0.21 eV lower at the interface than in its middle. The values are less sure for that.", "RbAlF₄'s bare levels, and so the dipole, are those of its partly filled plane, and may be far from a real surface's. So may the line-up, where the crystals hardly bond."]}, "run_times": ["structure search with the learned potential PET-MAD and D3 (268 atoms): 761 s on 16 vCPUs (AMD EPYC).", "r²SCAN+rVV10 potentials and edges of a bulk crystal in our DFT code, 2 runs (8 to 12 atoms): 7 to 8 s each on 16 vCPUs (AMD EPYC).", "HSE06 band edges of a bulk crystal in our DFT code, 2 runs (8 to 12 atoms): 5 to 9 s each on 16 vCPUs (AMD EPYC).", "r²SCAN+rVV10 relaxation of a slab in our DFT code (268 atoms): 3,655 s on 16 vCPUs (AMD EPYC).", "r²SCAN+rVV10 relaxation of a slab in our DFT code, 2 runs (160 to 268 atoms): 565 to 2,052 s each on 16 vCPUs (AMD EPYC).", "r²SCAN+rVV10 single point of a slab in our DFT code, 2 runs (160 to 268 atoms): 377 to 4,332 s each on 16 vCPUs (AMD EPYC, Intel Xeon).", "r²SCAN+rVV10 relaxation of a slab in our DFT code (108 atoms): 114 s on 16 vCPUs (AMD EPYC).", "r²SCAN+rVV10 single point of a slab in our DFT code (108 atoms): 50 s on 16 vCPUs (AMD EPYC)."]}